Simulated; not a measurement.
{"material": "Pnma SrHfO₃(001) on Pnma Na₂S₅(110)", "family": "junctions of semiconductors and insulators", "design": {"substrate": "Na2S5", "film": "SrHfO3", "fit": 1}, "method": "One abrupt interface between two stoichiometric slabs in vacuum, at 0 K, with the film strained to the substrate. Indices are on the axes of each space group's standard setting. Each crystal was relaxed beforehand in r²SCAN+rVV10 in VASP. The learned potential PET-MAD ranked its faces and endings, and with D3 chose the arrangement, and but for magnetic metals and some other magnets set the film's thinning and inner displacements and each slab's far face, which DFT holds as they are. r²SCAN+rVV10 in our DFT code (PAW, 480 eV, dipole correction) relaxed up to 6 Å on each side of the interface, and the same atoms of each slab alone, for up to three pairs of endings. The values are those of the pair with the highest work of separation less the cost of its two cuts, which is the potential's less what the bare slabs gain in DFT. Band edges are those of the unstrained bulk crystals in HSE06, plus any spin–orbit shift from r²SCAN in VASP, lined up by the atoms' potentials in each slab's middle, and followed to the interface along any field there.", "check_against_measurements": {"summary": "The valence offsets were compared with published measurements on 103 pairs, whatever face was measured, and the conduction offsets on 40, many of them derived from measured gaps. They were 0.91 and 0.93 eV off (root mean square). Half of the valence offsets were within 0.38 eV, but 19 missed by over 1 eV, and the worst by 3.9 eV. Sorted afterwards, those with a face that is said to be made neutral by a partly filled plane, or with a warning of a field, did no better than predicting no change, and those with a gap of over 6 eV were about 1.2 eV off. The work and the dipole are unchecked. About a fifth of the library was added after this comparison: most of its magnets, ordered alloys and semimetals, every crystal of over 24 atoms, and those with Pr, Nd or a noble gas.", "properties": {"valence offset": {"bar": "missed, with a mean error in a change of 0.92 eV, against a bar of 0.35 and 1.76 for predicting no change", "least_change_taken_as_resolved": "0.95 eV"}, "conduction offset": {"bar": "missed, with a mean error in a change of 0.70 eV, against a bar of 0.35 and 1.42 for predicting no change", "least_change_taken_as_resolved": "0.95 eV"}}}, "warnings": ["Only those faces of Na₂S₅ that have small cells were tried, so it may have one of lower energy.", "Nothing tests how far the two crystals would react in time, or whether this interface could be grown. Other faces, endings or oxygen contents can give very different values."], "caution": "Some of these results are doubtful; see the notes after them.", "substrate": {"formula": "Na2S5", "space_group": "Pnma", "lattice_lengths_A": [7.573, 14.385, 5.74], "face": "(110)", "cells_in_the_ending": 1, "outer_planes_before_relaxing": "NaS, S at 0.9 Å, S₃ at 1.5 Å, Na₂ at 2.2 Å (the cut goes through a plane of NaS₂, and leaves it partly filled, with NaS)", "on_the_relaxed_bare_face": "each element's outermost atom lies at a depth of 0.0 Å for S and 0.3 Å for Na", "hse06_gap_eV": 2.78, "r2scan_rvv10_gap_without_spin_orbit_coupling_eV": 1.96, "spin_orbit_coupling_included": false, "bare_ionisation_energy_eV": 5.09, "bare_electron_affinity_eV": 2.31}, "film": {"formula": "SrHfO3", "space_group": "Pnma", "lattice_lengths_A": [5.779, 8.146, 5.761], "face": "(001)", "cells_in_the_ending": 1, "outer_planes_before_relaxing": "O₂, O at 0.9 Å, Sr₂Hf₂ at 1.3 Å, O at 1.7 Å", "on_the_relaxed_bare_face": "each element's outermost atom lies at a depth of 0.0 Å for O, 0.7 Å for Sr and 1.0 Å for Hf", "note": "The lattice lengths are the unstrained crystal's, and the bare levels the strained film's.", "hse06_gap_eV": 5.74, "r2scan_rvv10_gap_without_spin_orbit_coupling_eV": 4.77, "spin_orbit_coupling_included": true, "bare_ionisation_energy_eV": 7.21, "bare_electron_affinity_eV": 1.47}, "fit": "2 cells of SrHfO₃(001) on 1 of Na₂S₅(110), with [100] along [001], in 93.3 Å² and 224 atoms; the film is strained by −0.2% and −0.7% in the plane and +0.4% along its normal", "values": {"valence_offset_eV": -1.47, "conduction_offset_eV": 1.49, "work_of_separation_J_per_m2": 0.57, "shortest_distance_across_A": 2.35, "interface_dipole_eV": 0.65, "alignment": "straddling (type I), with the lower conduction edge in Na₂S₅ and the higher valence edge in Na₂S₅"}, "standard_errors": {}, "definitions": {"valence_offset_eV": "The film's valence edge less the substrate's.", "conduction_offset_eV": "The film's conduction edge less the substrate's.", "work_of_separation_J_per_m2": "The energy to part the interface into two relaxed slabs, with the film still strained.", "shortest_distance_across_A": "The shortest distance between an atom of the substrate and one of the film.", "interface_dipole_eV": "How far joining raises the film's levels against the substrate's, from where a common vacuum level puts them."}, "search": ["the learned potential PET-MAD, with D3's dispersion, relaxed 48 placings of 2 pairs of endings, and has a work of separation of 0.66 J/m² for this one", "Na₂S₅ ends, before relaxing and in one cell of its face, in NaS, S at 0.9 Å, S₃ at 1.5 Å, Na₂ at 2.2 Å (the cut goes through a plane of NaS₂, and leaves it partly filled, with NaS)", "SrHfO₃ ends, before relaxing and in one cell of its face, in O₂, O at 0.9 Å, Sr₂Hf₂ at 1.3 Å, O at 1.7 Å"], "other_endings": ["in the same DFT with SrHfO₃ ending in O, O at 0.4 Å, O at 1.2 Å, Sr₂Hf₂ at 1.6 Å (the cut goes through a plane of O₂, and leaves it partly filled, with O), which ranks 0.11 J/m² behind: valence offset −1.69 eV, conduction offset +1.27 eV, dipole +0.67 eV and work of separation 0.58 J/m², with a bare ionisation energy of 7.45 eV for SrHfO₃ and O–Na nearest across (its joined cell's furthest atom, of Na, moved 1.75 Å; less sure, for a rearranged joined cell)"], "bonding": "shortest distance across 2.35 Å (O–Na, the film's atom first); contacts within 1.17 times their covalent radii and 0.7 Å of both atoms' shortest: O–Na 4.3 per nm² at 2.35–2.65 Å, Hf–S 2.1 per nm² at 2.89–3.05 Å, Sr–S 3.2 per nm² at 3.09–3.42 Å", "structure": {"cell_A": [[5.74, 0.0, 0.0], [0.0, 16.257, 0.0], [0.0, 0.0, 56.0]], "symbols": "S Na S S S S Na Na S S S S S Na Na S S S S S Na Na S S S S S Na Na S S S S S Na Na S S S S S Na Na S S S S S Na Na S S S S S Na Na S S S S S Na Na S S S S S Na Na S S S S S Na Na S S S S Na S O O O Sr Hf Hf Sr O O O O O O Sr Hf Hf Sr O O O O O O Sr Hf Hf Sr O O O O O O Sr Hf Hf Sr O O O O O O Sr Hf Hf Sr O O O O O O Sr Hf Hf Sr O O O O O O Sr Hf Hf Sr O O O O O O Sr Hf Hf Sr O O O O O O Sr Hf Hf Sr O O O O O O Sr Hf Hf Sr O O O O O O Sr Hf Hf Sr O O O O O O Sr Hf Hf Sr O O O O O O Sr Hf Hf Sr O O O O O O Sr Hf Hf Sr O O O", "substrate_atoms": 84, "positions_from_the_learned_potential_A": [[4.97, 3.69, 7.44], [1.48, 5.38, 7.77], [0.86, 2.81, 8.35], [4.07, 5.0, 8.79], [4.86, 10.51, 8.9], [5.03, 6.87, 8.8], [2.9, 8.74, 9.8], [0.05, 0.57, 9.8], [0.68, 10.55, 10.2], [0.86, 6.74, 10.15], [1.56, 12.45, 10.21], [3.55, 2.2, 10.78], [4.77, 14.57, 10.91], [1.22, 3.99, 10.96], [4.08, 11.83, 11.48], [1.98, 1.23, 11.68], [0.67, 13.62, 11.69], [4.47, 3.37, 12.24], [3.87, 9.1, 12.33], [3.52, 5.22, 12.33], [0.02, 7.06, 12.94], [2.88, 15.13, 12.97], [2.23, 8.9, 13.56], [1.92, 5.04, 13.62], [1.3, 10.74, 13.66], [5.1, 0.48, 14.11], [3.82, 12.84, 14.25], [1.69, 2.29, 14.27], [4.56, 10.05, 14.97], [0.95, 15.77, 14.99], [2.23, 11.87, 15.13], [4.16, 1.61, 15.57], [4.79, 7.31, 15.61], [5.1, 3.45, 15.68], [2.87, 5.29, 16.29], [0.0, 13.42, 16.29], [0.64, 7.13, 16.91], [0.95, 3.28, 16.97], [1.57, 8.98, 17.01], [3.51, 14.97, 17.46], [4.79, 11.08, 17.6], [1.18, 0.53, 17.62], [4.05, 8.29, 18.32], [1.92, 14.0, 18.34], [0.64, 10.11, 18.48], [4.44, 16.1, 18.92], [3.82, 5.54, 18.97], [3.51, 1.69, 19.03], [0.0, 3.53, 19.64], [2.87, 11.66, 19.64], [2.23, 5.37, 20.26], [1.92, 1.51, 20.32], [1.3, 7.21, 20.36], [5.1, 13.21, 20.81], [3.82, 9.31, 20.95], [1.69, 15.02, 20.97], [4.56, 6.53, 21.67], [0.95, 12.24, 21.69], [2.23, 8.34, 21.83], [4.16, 14.34, 22.28], [4.79, 3.78, 22.32], [5.16, 16.16, 22.52], [2.86, 1.66, 23.0], [0.02, 9.99, 22.98], [0.72, 3.61, 23.52], [0.84, 16.03, 24.01], [1.64, 5.46, 23.58], [3.5, 11.5, 24.54], [4.93, 7.62, 24.12], [1.16, 13.3, 24.47], [4.12, 4.7, 24.79], [1.75, 10.68, 25.24], [0.75, 6.65, 25.04], [4.47, 12.46, 26.12], [3.73, 1.89, 25.73], [3.4, 14.19, 26.49], [5.45, 0.03, 26.98], [2.96, 8.41, 25.83], [2.15, 1.89, 27.05], [1.94, 13.78, 27.91], [1.23, 3.74, 26.89], [3.67, 6.11, 27.04], [4.42, 3.39, 27.95], [2.02, 5.42, 28.0], [1.55, 1.14, 48.56], [1.55, 5.1, 48.56], [3.65, 15.31, 48.04], [0.44, 3.12, 47.69], [3.22, 5.2, 47.59], [3.22, 1.04, 47.6], [0.45, 15.31, 47.84], [3.62, 3.12, 47.61], [5.09, 0.9, 46.42], [5.09, 13.47, 46.42], [2.33, 0.84, 45.87], [2.33, 13.52, 45.87], [0.72, 3.12, 45.16], [3.61, 15.31, 44.73], [0.55, 5.14, 44.78], [0.55, 1.09, 44.78], [3.31, 3.12, 44.73], [0.49, 15.31, 44.38], [4.71, 1.39, 43.48], [4.71, 4.84, 43.48], [1.84, 1.39, 43.13], [1.84, 4.84, 43.13], [3.37, 15.31, 42.27], [0.44, 3.12, 41.89], [3.45, 5.15, 41.86], [3.45, 1.09, 41.86], [0.71, 15.31, 41.83], [3.53, 3.12, 41.45], [5.06, 0.78, 40.59], [5.06, 13.58, 40.59], [2.19, 0.78, 40.24], [2.19, 13.58, 40.23], [0.66, 3.12, 39.37], [3.58, 15.31, 38.99], [0.58, 5.15, 38.97], [0.58, 1.09, 38.97], [3.31, 3.12, 38.94], [0.5, 15.31, 38.56], [4.71, 1.39, 37.7], [4.71, 4.84, 37.7], [1.84, 1.39, 37.34], [1.84, 4.84, 37.34], [3.37, 15.31, 36.48], [0.44, 3.12, 36.1], [3.45, 5.15, 36.07], [3.45, 1.09, 36.07], [0.71, 15.31, 36.05], [3.53, 3.12, 35.67], [5.06, 0.78, 34.8], [5.06, 13.58, 34.81], [2.2, 0.77, 34.46], [2.17, 13.57, 34.44], [0.69, 3.11, 33.55], [3.56, 15.26, 33.16], [0.59, 5.17, 33.17], [0.62, 1.05, 33.19], [3.3, 3.11, 33.19], [0.44, 15.31, 32.79], [4.68, 1.4, 31.98], [4.54, 4.93, 32.13], [1.84, 1.23, 31.53], [1.8, 4.93, 31.56], [3.37, 15.35, 30.52], [0.74, 3.08, 30.29], [3.62, 5.14, 30.39], [3.68, 1.11, 30.34], [0.74, 15.29, 30.28], [3.27, 3.1, 29.99], [5.25, 1.06, 29.14], [5.29, 13.39, 29.32], [1.55, 9.27, 48.56], [1.55, 13.23, 48.56], [3.65, 7.18, 48.04], [0.44, 11.25, 47.69], [3.22, 13.33, 47.59], [3.22, 9.17, 47.6], [0.45, 7.19, 47.84], [3.62, 11.25, 47.61], [5.09, 9.03, 46.42], [5.09, 5.34, 46.42], [2.33, 8.97, 45.87], [2.33, 5.39, 45.87], [0.72, 11.25, 45.16], [3.61, 7.18, 44.73], [0.55, 13.27, 44.78], [0.55, 9.22, 44.78], [3.31, 11.25, 44.73], [0.49, 7.18, 44.38], [4.71, 9.52, 43.48], [4.71, 12.97, 43.48], [1.84, 9.52, 43.13], [1.84, 12.97, 43.13], [3.37, 7.18, 42.27], [0.44, 11.25, 41.89], [3.45, 13.28, 41.86], [3.45, 9.21, 41.86], [0.71, 7.18, 41.83], [3.53, 11.25, 41.45], [5.06, 8.91, 40.59], [5.06, 5.45, 40.59], [2.19, 8.91, 40.24], [2.19, 5.45, 40.23], [0.66, 11.25, 39.37], [3.58, 7.18, 38.99], [0.58, 13.28, 38.97], [0.58, 9.21, 38.97], [3.31, 11.25, 38.94], [0.5, 7.18, 38.56], [4.71, 9.52, 37.7], [4.71, 12.97, 37.7], [1.84, 9.52, 37.34], [1.84, 12.97, 37.34], [3.37, 7.18, 36.48], [0.44, 11.25, 36.1], [3.45, 13.28, 36.07], [3.45, 9.21, 36.07], [0.71, 7.18, 36.05], [3.53, 11.25, 35.67], [5.06, 8.91, 34.8], [5.06, 5.45, 34.81], [2.17, 8.91, 34.45], [2.17, 5.46, 34.48], [0.66, 11.25, 33.58], [3.59, 7.2, 33.22], [0.56, 13.25, 33.11], [0.61, 9.22, 33.13], [3.26, 11.3, 33.17], [0.45, 7.19, 32.76], [4.53, 9.45, 32.13], [4.53, 13.08, 32.04], [1.75, 9.43, 31.46], [1.75, 13.09, 31.47], [3.32, 7.2, 30.48], [0.74, 11.29, 29.72], [3.6, 13.25, 30.24], [3.68, 9.28, 30.4], [0.69, 7.17, 30.22], [3.3, 11.23, 29.93], [5.32, 9.15, 29.36], [5.31, 5.03, 29.46]], "relaxed_positions_A": [[4.97, 3.69, 7.44], [1.48, 5.38, 7.77], [0.86, 2.81, 8.35], [4.07, 5.0, 8.79], [4.86, 10.51, 8.9], [5.03, 6.87, 8.8], [2.9, 8.74, 9.8], [0.05, 0.57, 9.8], [0.68, 10.55, 10.2], [0.86, 6.74, 10.15], [1.56, 12.45, 10.21], [3.55, 2.2, 10.78], [4.77, 14.57, 10.91], [1.22, 3.99, 10.96], [4.08, 11.83, 11.48], [1.98, 1.23, 11.68], [0.67, 13.62, 11.69], [4.47, 3.37, 12.24], [3.87, 9.1, 12.33], [3.52, 5.22, 12.33], [0.02, 7.06, 12.94], [2.88, 15.13, 12.97], [2.23, 8.9, 13.56], [1.92, 5.04, 13.62], [1.3, 10.74, 13.66], [5.1, 0.48, 14.11], [3.82, 12.84, 14.25], [1.69, 2.29, 14.27], [4.56, 10.05, 14.97], [0.95, 15.77, 14.99], [2.23, 11.87, 15.13], [4.16, 1.61, 15.57], [4.79, 7.31, 15.61], [5.1, 3.45, 15.68], [2.87, 5.29, 16.29], [0.0, 13.42, 16.29], [0.64, 7.13, 16.91], [0.95, 3.28, 16.97], [1.57, 8.98, 17.01], [3.51, 14.97, 17.46], [4.79, 11.08, 17.6], [1.18, 0.53, 17.62], [4.05, 8.29, 18.32], [1.92, 14.0, 18.34], [0.64, 10.11, 18.48], [4.44, 16.1, 18.92], [3.82, 5.54, 18.97], [3.51, 1.69, 19.03], [0.0, 3.53, 19.64], [2.87, 11.66, 19.64], [2.23, 5.37, 20.26], [1.92, 1.51, 20.32], [1.3, 7.21, 20.36], [5.1, 13.21, 20.81], [3.82, 9.31, 20.95], [1.69, 15.02, 20.97], [4.56, 6.53, 21.67], [0.95, 12.24, 21.69], [2.23, 8.34, 21.83], [4.16, 14.34, 22.28], [4.79, 3.78, 22.32], [5.16, 16.16, 22.47], [2.86, 1.66, 23.02], [0.0, 10.01, 22.99], [0.7, 3.61, 23.55], [0.86, 16.01, 23.94], [1.65, 5.46, 23.58], [3.48, 11.54, 24.52], [4.94, 7.62, 24.1], [1.12, 13.29, 24.59], [4.1, 4.69, 24.81], [1.76, 10.62, 25.19], [0.76, 6.64, 25.03], [4.42, 12.48, 26.12], [3.72, 1.91, 25.72], [3.37, 14.23, 26.48], [5.44, 0.02, 27.06], [3.04, 8.41, 25.89], [2.13, 1.94, 27.02], [1.85, 13.8, 27.85], [1.19, 3.77, 26.9], [3.67, 6.07, 27.04], [4.44, 3.33, 28.01], [2.03, 5.36, 28.02], [1.56, 1.12, 48.59], [1.56, 5.09, 48.59], [3.66, 15.3, 48.07], [0.45, 3.11, 47.72], [3.23, 5.18, 47.63], [3.23, 1.03, 47.63], [0.47, 15.3, 47.87], [3.64, 3.11, 47.64], [5.11, 0.88, 46.45], [5.11, 13.45, 46.45], [2.34, 0.83, 45.9], [2.34, 13.5, 45.9], [0.74, 3.1, 45.2], [3.62, 15.3, 44.76], [0.56, 5.13, 44.81], [0.56, 1.08, 44.81], [3.32, 3.1, 44.76], [0.5, 15.3, 44.41], [4.72, 1.38, 43.51], [4.72, 4.83, 43.51], [1.85, 1.38, 43.16], [1.85, 4.83, 43.16], [3.38, 15.3, 42.3], [0.46, 3.1, 41.92], [3.46, 5.13, 41.89], [3.46, 1.07, 41.89], [0.73, 15.3, 41.86], [3.54, 3.1, 41.48], [5.07, 0.77, 40.62], [5.08, 13.57, 40.62], [2.2, 0.77, 40.27], [2.21, 13.57, 40.26], [0.67, 3.1, 39.4], [3.6, 15.3, 39.03], [0.59, 5.14, 39.0], [0.59, 1.07, 39.0], [3.33, 3.1, 38.97], [0.51, 15.3, 38.59], [4.72, 1.38, 37.73], [4.72, 4.83, 37.73], [1.85, 1.38, 37.37], [1.85, 4.83, 37.37], [3.38, 15.3, 36.51], [0.46, 3.1, 36.13], [3.46, 5.13, 36.1], [3.46, 1.07, 36.11], [0.73, 15.3, 36.08], [3.54, 3.1, 35.7], [5.07, 0.77, 34.84], [5.08, 13.57, 34.84], [2.21, 0.76, 34.48], [2.19, 13.55, 34.46], [0.7, 3.09, 33.55], [3.57, 15.24, 33.2], [0.6, 5.16, 33.22], [0.63, 1.03, 33.23], [3.31, 3.1, 33.24], [0.43, 15.29, 32.82], [4.71, 1.39, 32.0], [4.56, 4.9, 32.15], [1.86, 1.19, 31.57], [1.81, 4.93, 31.59], [3.38, 15.33, 30.52], [0.72, 3.06, 30.39], [3.61, 5.11, 30.43], [3.67, 1.1, 30.38], [0.73, 15.27, 30.33], [3.23, 3.08, 30.02], [5.23, 1.07, 29.16], [5.28, 13.37, 29.34], [1.56, 9.25, 48.59], [1.56, 13.22, 48.59], [3.66, 7.17, 48.07], [0.45, 11.24, 47.72], [3.23, 13.31, 47.63], [3.23, 9.15, 47.63], [0.47, 7.17, 47.87], [3.64, 11.23, 47.64], [5.11, 9.01, 46.45], [5.11, 5.33, 46.45], [2.34, 8.96, 45.9], [2.34, 5.38, 45.9], [0.74, 11.23, 45.2], [3.62, 7.17, 44.76], [0.56, 13.26, 44.81], [0.56, 9.21, 44.81], [3.32, 11.23, 44.76], [0.5, 7.17, 44.41], [4.72, 9.5, 43.51], [4.72, 12.96, 43.51], [1.85, 9.5, 43.16], [1.85, 12.96, 43.16], [3.38, 7.17, 42.3], [0.46, 11.23, 41.92], [3.46, 13.26, 41.89], [3.46, 9.2, 41.89], [0.73, 7.17, 41.86], [3.54, 11.23, 41.48], [5.07, 8.9, 40.62], [5.08, 5.44, 40.62], [2.2, 8.89, 40.27], [2.21, 5.44, 40.26], [0.67, 11.23, 39.4], [3.6, 7.17, 39.03], [0.59, 13.26, 39.0], [0.59, 9.2, 39.0], [3.33, 11.23, 38.97], [0.51, 7.17, 38.59], [4.72, 9.5, 37.73], [4.72, 12.96, 37.73], [1.85, 9.5, 37.37], [1.85, 12.96, 37.37], [3.38, 7.17, 36.51], [0.46, 11.23, 36.13], [3.46, 13.26, 36.1], [3.46, 9.2, 36.11], [0.73, 7.17, 36.08], [3.54, 11.23, 35.7], [5.07, 8.9, 34.84], [5.08, 5.44, 34.84], [2.19, 8.9, 34.47], [2.19, 5.44, 34.5], [0.66, 11.23, 33.59], [3.59, 7.18, 33.25], [0.57, 13.24, 33.16], [0.61, 9.21, 33.17], [3.27, 11.27, 33.21], [0.45, 7.17, 32.78], [4.55, 9.44, 32.13], [4.55, 13.05, 32.05], [1.76, 9.4, 31.48], [1.76, 13.09, 31.49], [3.32, 7.17, 30.48], [0.72, 11.27, 29.86], [3.6, 13.24, 30.28], [3.67, 9.25, 30.41], [0.67, 7.14, 30.26], [3.28, 11.21, 29.95], [5.3, 9.12, 29.37], [5.3, 4.98, 29.49]], "largest_force_eV_per_A": 0.015}, "notes_on_the_results": {"warnings": ["Na₂S₅'s bare levels, and so the dipole, are those of its partly filled plane, and may be far from a real surface's. So may the line-up, where the crystals hardly bond."]}, "run_times": ["structure search with the learned potential PET-MAD and D3 (224 atoms): 709 s on 16 vCPUs (AMD EPYC).", "r²SCAN+rVV10 potentials and edges of a bulk crystal in our DFT code, 2 runs (20 to 28 atoms): 12 to 13 s each on 16 vCPUs (AMD EPYC).", "HSE06 band edges of a bulk crystal in our DFT code, 2 runs (20 to 28 atoms): 9 to 32 s each on 60 vCPUs (AMD EPYC).", "r²SCAN+rVV10 relaxation of a slab in our DFT code, 5 runs (84 to 224 atoms): 85 to 2,593 s each on 16 vCPUs (AMD EPYC).", "r²SCAN+rVV10 single point of a slab in our DFT code, 5 runs (84 to 224 atoms): 51 to 588 s each on 16 vCPUs (AMD EPYC, Intel Xeon)."]}